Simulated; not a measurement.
{"series": "Ordered monolayers: R–PO(OH)₂ → RPO₃H* + ½ H₂; bare NiAl(110); 3.46 molecules per nm²", "what_changes": "the tail", "about": "These values are gathered from the members' own records, and the series may have further members that aren't given here. A pair of members is compared in the methods that have both. The methods disagree on it if two put it in opposite orders, each by more than any stated margin, and it's otherwise too close to tell if one is within that margin. Signs are counted likewise. A percentage is null where the mean size is within the margin. Agreement between methods doesn't show that they're right.", "quantities": [{"quantity": "the energy of the equation, per molecule, in eV", "methods_and_checks": ["Plane-wave PAW DFT in VASP 6.6.1, at 0 K with no vibrations. rev-vdW-DF2 relaxed the structures, and r²SCAN+rVV10, optB88-vdW and BEEF-vdW are single points on those. These calculations missed our marks against measured monolayers, as their changes of work function are off by 69 to 87%, mostly too negative, and their energies are unchecked. A second, harder search of 55 random layers found a packing over 0.1 eV lower for 3 of them, by up to 0.3 eV (16%). It moved their changes of work function, which depend strongly on the packing, by about 0.14 eV (12%) on average, and by up to 1.6 eV."], "members": [{"member": "R = ethyl", "rev-vdW-DF2": -2.4, "r²SCAN+rVV10": -2.45, "optB88-vdW": -2.64, "BEEF-vdW": -2.08}, {"member": "R = butyl", "rev-vdW-DF2": -2.54, "r²SCAN+rVV10": -2.59, "optB88-vdW": -2.83, "BEEF-vdW": -2.27}, {"member": "R = 1H,1H,2H,2H-perfluorohexyl", "rev-vdW-DF2": -2.74, "r²SCAN+rVV10": -2.91, "optB88-vdW": -3.21, "BEEF-vdW": -2.56}, {"member": "R = pentafluorophenyl", "rev-vdW-DF2": -2.49, "r²SCAN+rVV10": -2.58, "optB88-vdW": -2.85, "BEEF-vdW": -2.2}, {"member": "R = phenyl", "rev-vdW-DF2": -2.57, "r²SCAN+rVV10": -2.62, "optB88-vdW": -2.88, "BEEF-vdW": -2.26}, {"member": "R = benzyl", "rev-vdW-DF2": -2.7, "r²SCAN+rVV10": -2.76, "optB88-vdW": -3.03, "BEEF-vdW": -2.35}, {"member": "R = octyl", "rev-vdW-DF2": -2.83, "r²SCAN+rVV10": -2.87, "optB88-vdW": -3.26, "BEEF-vdW": -2.55}, {"member": "R = 1H,1H,2H,2H-perfluorodecyl", "rev-vdW-DF2": -2.86, "r²SCAN+rVV10": -3.1, "optB88-vdW": -3.54, "BEEF-vdW": -2.76}, {"member": "R = 11-aminoundecyl", "rev-vdW-DF2": -3.17, "r²SCAN+rVV10": -3.2, "optB88-vdW": -3.71, "BEEF-vdW": -2.84}, {"member": "R = 11-hydroxyundecyl", "rev-vdW-DF2": -3.14, "r²SCAN+rVV10": -3.19, "optB88-vdW": -3.68, "BEEF-vdW": -2.82}, {"member": "R = undec-10-enyl", "rev-vdW-DF2": -3.04, "r²SCAN+rVV10": -3.06, "optB88-vdW": -3.55, "BEEF-vdW": -2.71}, {"member": "R = undecyl", "rev-vdW-DF2": -3.08, "r²SCAN+rVV10": -3.11, "optB88-vdW": -3.59, "BEEF-vdW": -2.77}, {"member": "R = 12,12,12-trifluorododecyl", "rev-vdW-DF2": -3.23, "r²SCAN+rVV10": -3.27, "optB88-vdW": -3.82, "BEEF-vdW": -2.93}, {"member": "R = dodecyl", "rev-vdW-DF2": -3.18, "r²SCAN+rVV10": -3.19, "optB88-vdW": -3.74, "BEEF-vdW": -2.85}, {"member": "R = octadecyl", "rev-vdW-DF2": -3.61, "r²SCAN+rVV10": -3.67, "optB88-vdW": -4.4, "BEEF-vdW": -2.97}], "agreement": {"margin": 0.1, "all methods": {"on_each_member's_sign": {"agree": 15, "disagree": 0}, "on_each_pair's_order": {"agree": 79, "disagree": 0, "too_close_to_tell": 26}}, "r²SCAN+rVV10 against rev-vdW-DF2": {"on_each_member's_sign": {"agree": 15, "disagree": 0}, "on_each_pair's_order": {"agree": 82, "disagree": 0, "too_close_to_tell": 23}, "mean_difference": -0.066, "mean_absolute_difference_as_percent_of_the_mean_size": 2.3, "mean_absolute_difference_in_changes_between_members_as_percent_of_their_mean_size": 14.5}, "optB88-vdW against rev-vdW-DF2": {"on_each_member's_sign": {"agree": 15, "disagree": 0}, "on_each_pair's_order": {"agree": 85, "disagree": 0, "too_close_to_tell": 20}, "mean_difference": -0.477, "mean_absolute_difference_as_percent_of_the_mean_size": 16.4, "mean_absolute_difference_in_changes_between_members_as_percent_of_their_mean_size": 44.9}, "BEEF-vdW against rev-vdW-DF2": {"on_each_member's_sign": {"agree": 15, "disagree": 0}, "on_each_pair's_order": {"agree": 79, "disagree": 0, "too_close_to_tell": 26}, "mean_difference": 0.311, "mean_absolute_difference_as_percent_of_the_mean_size": 10.7, "mean_absolute_difference_in_changes_between_members_as_percent_of_their_mean_size": 26.4}}}, {"quantity": "the change of work function, in eV", "methods_and_checks": ["Plane-wave PAW DFT in VASP 6.6.1, at 0 K with no vibrations. rev-vdW-DF2 relaxed the structures, and r²SCAN+rVV10, optB88-vdW and BEEF-vdW are single points on those. These calculations missed our marks against measured monolayers, as their changes of work function are off by 69 to 87%, mostly too negative, and their energies are unchecked. A second, harder search of 55 random layers found a packing over 0.1 eV lower for 3 of them, by up to 0.3 eV (16%). It moved their changes of work function, which depend strongly on the packing, by about 0.14 eV (12%) on average, and by up to 1.6 eV."], "members": [{"member": "R = ethyl", "rev-vdW-DF2": -1.73, "r²SCAN+rVV10": -1.83, "optB88-vdW": -1.73, "BEEF-vdW": -1.66}, {"member": "R = butyl", "rev-vdW-DF2": -1.72, "r²SCAN+rVV10": -1.83, "optB88-vdW": -1.71, "BEEF-vdW": -1.66}, {"member": "R = 1H,1H,2H,2H-perfluorohexyl", "rev-vdW-DF2": -0.22, "r²SCAN+rVV10": -0.31, "optB88-vdW": -0.19, "BEEF-vdW": -0.15}, {"member": "R = pentafluorophenyl", "rev-vdW-DF2": -0.38, "r²SCAN+rVV10": -0.52, "optB88-vdW": -0.35, "BEEF-vdW": -0.28}, {"member": "R = phenyl", "rev-vdW-DF2": -1.89, "r²SCAN+rVV10": -2.0, "optB88-vdW": -1.89, "BEEF-vdW": -1.81}, {"member": "R = benzyl", "rev-vdW-DF2": -1.45, "r²SCAN+rVV10": -1.55, "optB88-vdW": -1.45, "BEEF-vdW": -1.4}, {"member": "R = octyl", "rev-vdW-DF2": -1.68, "r²SCAN+rVV10": -1.77, "optB88-vdW": -1.65, "BEEF-vdW": -1.61}, {"member": "R = 1H,1H,2H,2H-perfluorodecyl", "rev-vdW-DF2": -0.42, "r²SCAN+rVV10": -0.52, "optB88-vdW": -0.42, "BEEF-vdW": -0.34}, {"member": "R = 11-aminoundecyl", "rev-vdW-DF2": -1.86, "r²SCAN+rVV10": -1.97, "optB88-vdW": -1.84, "BEEF-vdW": -1.78}, {"member": "R = 11-hydroxyundecyl", "rev-vdW-DF2": -1.21, "r²SCAN+rVV10": -1.32, "optB88-vdW": -1.2, "BEEF-vdW": -1.15}, {"member": "R = undec-10-enyl", "rev-vdW-DF2": -1.43, "r²SCAN+rVV10": -1.53, "optB88-vdW": -1.44, "BEEF-vdW": -1.36}, {"member": "R = undecyl", "rev-vdW-DF2": -1.67, "r²SCAN+rVV10": -1.78, "optB88-vdW": -1.68, "BEEF-vdW": -1.62}, {"member": "R = 12,12,12-trifluorododecyl", "rev-vdW-DF2": -0.55, "r²SCAN+rVV10": -0.64, "optB88-vdW": -0.54, "BEEF-vdW": -0.48}, {"member": "R = dodecyl", "rev-vdW-DF2": -1.7, "r²SCAN+rVV10": -1.79, "optB88-vdW": -1.67, "BEEF-vdW": -1.63}, {"member": "R = octadecyl", "rev-vdW-DF2": -1.73, "r²SCAN+rVV10": -1.84, "optB88-vdW": -1.72, "BEEF-vdW": -1.67}], "agreement": {"margin": 0.3, "all methods": {"on_each_member's_sign": {"agree": 13, "disagree": 0, "too_close_to_tell": 2}, "on_each_pair's_order": {"agree": 57, "disagree": 0, "too_close_to_tell": 48}}, "r²SCAN+rVV10 against rev-vdW-DF2": {"on_each_member's_sign": {"agree": 14, "disagree": 0, "too_close_to_tell": 1}, "on_each_pair's_order": {"agree": 57, "disagree": 0, "too_close_to_tell": 48}, "mean_difference": -0.104, "mean_absolute_difference_as_percent_of_the_mean_size": 7.9, "mean_absolute_difference_in_changes_between_members_as_percent_of_their_mean_size": 2.1}, "optB88-vdW against rev-vdW-DF2": {"on_each_member's_sign": {"agree": 14, "disagree": 0, "too_close_to_tell": 1}, "on_each_pair's_order": {"agree": 57, "disagree": 0, "too_close_to_tell": 48}, "mean_difference": 0.0107, "mean_absolute_difference_as_percent_of_the_mean_size": 1.0, "mean_absolute_difference_in_changes_between_members_as_percent_of_their_mean_size": 2.5}, "BEEF-vdW against rev-vdW-DF2": {"on_each_member's_sign": {"agree": 13, "disagree": 0, "too_close_to_tell": 2}, "on_each_pair's_order": {"agree": 57, "disagree": 0, "too_close_to_tell": 48}, "mean_difference": 0.0693, "mean_absolute_difference_as_percent_of_the_mean_size": 5.3, "mean_absolute_difference_in_changes_between_members_as_percent_of_their_mean_size": 2.2}}}]}